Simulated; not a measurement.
{"material": "Fm-3m HfO₂(110) on Ima2 Ca₂Al₂O₅(010)", "family": "junctions of semiconductors and insulators", "design": {"substrate": "Ca2Al2O5", "film": "HfO2 Fm-3m", "fit": 1}, "method": "One abrupt interface between two stoichiometric slabs in vacuum, at 0 K, with the film strained to the substrate. Indices are on the axes of each space group's standard setting. Each crystal was relaxed beforehand in r²SCAN+rVV10 in VASP. The learned potential PET-MAD ranked its faces and endings, and with D3 chose the arrangement, and but for magnetic metals and some other magnets set the film's thinning and inner displacements and each slab's far face, which DFT holds as they are. r²SCAN+rVV10 in our DFT code (PAW, 480 eV, dipole correction) relaxed up to 6 Å on each side of the interface, and the same atoms of each slab alone, for up to three pairs of endings. The values are those of the pair with the highest work of separation less the cost of its two cuts, which is the potential's less what the bare slabs gain in DFT. Band edges are those of the unstrained bulk crystals in HSE06, plus any spin–orbit shift from r²SCAN in VASP, lined up by the atoms' potentials in each slab's middle, and followed to the interface along any field there.", "check_against_measurements": {"summary": "The valence offsets were compared with published measurements on 103 pairs, whatever face was measured, and the conduction offsets on 40, many of them derived from measured gaps. They were 0.91 and 0.93 eV off (root mean square). Half of the valence offsets were within 0.38 eV, but 19 missed by over 1 eV, and the worst by 3.9 eV. Sorted afterwards, those with a face that is said to be made neutral by a partly filled plane, or with a warning of a field, did no better than predicting no change, and those with a gap of over 6 eV were about 1.2 eV off. The work and the dipole are unchecked. About a fifth of the library was added after this comparison: most of its magnets, ordered alloys and semimetals, every crystal of over 24 atoms, and those with Pr, Nd or a noble gas.", "properties": {"valence offset": {"bar": "missed, with a mean error in a change of 0.92 eV, against a bar of 0.35 and 1.76 for predicting no change", "least_change_taken_as_resolved": "0.95 eV"}, "conduction offset": {"bar": "missed, with a mean error in a change of 0.70 eV, against a bar of 0.35 and 1.42 for predicting no change", "least_change_taken_as_resolved": "0.95 eV"}}}, "known_limit": "Our DFT code often warns that a k-mesh, which is shifted off Γ, lacks the crystal's symmetry. For 107 bulk crystals with that warning, the HSE06 gaps were within 0.1 eV of VASP's. Its effect on the slabs is untested.", "warnings": ["Nothing tests how far the two crystals would react in time, or whether this interface could be grown. Other faces, endings or oxygen contents can give very different values."], "caution": "Some of these results are doubtful; see the notes after them.", "substrate": {"formula": "Ca2Al2O5", "space_group": "Ima2", "lattice_lengths_A": [14.377, 5.391, 5.214], "face": "(010)", "cells_in_the_ending": 1, "outer_planes_before_relaxing": "O₂, O at 0.6 Å, Ca₂AlO₂ at 1.1 Å, Ca₂Al₂O₂ at 1.5 Å (the cut goes through a plane of O₄, and leaves it partly filled, with O₂)", "on_the_relaxed_bare_face": "each element's outermost atom lies at a depth of 0.0 Å for O, 0.8 Å for Ca and 0.8 Å for Al", "hse06_gap_eV": 5.29, "r2scan_rvv10_gap_without_spin_orbit_coupling_eV": 4.25, "spin_orbit_coupling_included": false, "bare_ionisation_energy_eV": 7.3, "bare_electron_affinity_eV": 2.02}, "film": {"formula": "HfO2", "space_group": "Fm-3m", "lattice_lengths_A": [5.038, 5.038, 5.038], "face": "(110)", "cells_in_the_ending": 1, "outer_planes_before_relaxing": "HfO₂, HfO₂ at 1.8 Å", "on_the_relaxed_bare_face": "each element's outermost atom lies at a depth of 0.0 Å for O and 0.4 Å for Hf", "note": "The lattice lengths are the unstrained crystal's, and the bare levels the strained film's.", "hse06_gap_eV": 5.43, "r2scan_rvv10_gap_without_spin_orbit_coupling_eV": 4.29, "spin_orbit_coupling_included": true, "bare_ionisation_energy_eV": 6.98, "bare_electron_affinity_eV": 1.55}, "fit": "4 cells of HfO₂(110) on 1 of Ca₂Al₂O₅(010), with [001] along [001], in 75.0 Å² and 258 atoms; the film is strained by +3.5% and +0.9% in the plane and −1.3% along its normal", "values": {"valence_offset_eV": -0.17, "conduction_offset_eV": -0.02, "work_of_separation_J_per_m2": 2.18, "shortest_distance_across_A": 1.76, "interface_dipole_eV": -0.49, "alignment": "between types I and II, as the two conduction edges are nearly level"}, "standard_errors": {}, "definitions": {"valence_offset_eV": "The film's valence edge less the substrate's.", "conduction_offset_eV": "The film's conduction edge less the substrate's.", "work_of_separation_J_per_m2": "The energy to part the interface into two relaxed slabs, with the film still strained.", "shortest_distance_across_A": "The shortest distance between an atom of the substrate and one of the film.", "interface_dipole_eV": "How far joining raises the film's levels against the substrate's, from where a common vacuum level puts them."}, "search": ["the learned potential PET-MAD, with D3's dispersion, relaxed 32 placings, and has a work of separation of 2.20 J/m² for this one", "Ca₂Al₂O₅ ends, before relaxing and in one cell of its face, in O₂, O at 0.6 Å, Ca₂AlO₂ at 1.1 Å, Ca₂Al₂O₂ at 1.5 Å (the cut goes through a plane of O₄, and leaves it partly filled, with O₂)", "HfO₂ ends, before relaxing and in one cell of its face, in HfO₂, HfO₂ at 1.8 Å"], "other_endings": [], "bonding": "shortest distance across 1.76 Å (O–Al, the film's atom first); contacts within 1.17 times their covalent radii and 0.7 Å of both atoms' shortest: O–Al 1.3 per nm² at 1.76 Å, Hf–O 5.3 per nm² at 2.02–2.17 Å, O–Ca 8.0 per nm² at 2.23–2.67 Å", "structure": {"cell_A": [[5.214, 0.0, 0.0], [0.0, 14.377, 0.0], [0.0, 0.0, 51.2]], "symbols": "O O O Al O O Ca Ca Al Al Ca Ca O O Al O O O O O O Al O O Ca Ca Al Al Ca Ca O O Al O O O O O O Al O O Ca Ca Al Al Ca Ca O O Al O O O O O O Al O O Ca Ca Al Al Ca Ca O O Al O O O O O O Al O O Ca Ca Al Al Ca Ca O O Al O O O O O O Al O O Ca Ca Al Al Ca Ca O O Al O O O O O O Al O O Ca Ca Al Al Ca Ca O O Al O O O Hf O O Hf O O Hf O O Hf O O Hf O O Hf O O Hf O O Hf O O Hf O O Hf O O Hf O O Hf O O Hf O O Hf O O Hf O O Hf O O Hf O O Hf O O Hf O O Hf O O Hf O O Hf O O Hf O O Hf O O Hf O O Hf O O Hf O O Hf O O Hf O O Hf O O Hf O O Hf O O Hf O O Hf O O Hf O O Hf O O Hf O O Hf O O Hf O O Hf O O Hf O O Hf O O Hf O O Hf O O", "substrate_atoms": 126, "positions_from_the_learned_potential_A": [[1.18, 7.24, 6.63], [1.18, 14.33, 6.64], [0.65, 10.78, 6.98], [2.28, 10.78, 7.41], [2.86, 2.01, 7.38], [2.86, 5.18, 7.37], [5.21, 1.57, 7.51], [5.21, 5.62, 7.5], [2.47, 0.21, 7.8], [2.47, 6.98, 7.8], [5.21, 12.74, 7.72], [5.21, 8.82, 7.72], [2.88, 12.31, 7.91], [2.88, 9.24, 7.9], [2.48, 3.6, 8.03], [0.7, 3.6, 8.38], [1.39, 6.95, 9.21], [1.39, 0.23, 9.21], [3.99, 0.14, 8.9], [3.99, 7.04, 8.9], [3.28, 3.6, 9.63], [5.03, 3.6, 9.96], [0.16, 9.21, 10.07], [0.16, 12.36, 10.07], [2.64, 8.73, 10.22], [2.64, 12.84, 10.22], [0.06, 7.2, 10.39], [0.06, 14.37, 10.4], [2.65, 5.6, 10.56], [2.65, 1.59, 10.56], [0.1, 5.14, 10.71], [0.1, 2.05, 10.71], [5.03, 10.78, 10.77], [3.26, 10.78, 11.11], [3.93, 14.23, 11.68], [3.93, 7.34, 11.68], [1.33, 7.34, 11.8], [1.33, 14.23, 11.8], [0.65, 10.78, 12.35], [2.4, 10.78, 12.68], [2.73, 2.03, 12.79], [2.73, 5.16, 12.79], [0.02, 1.54, 12.96], [0.02, 5.64, 12.96], [2.66, 14.38, 13.08], [2.66, 7.19, 13.08], [0.02, 12.83, 13.21], [0.02, 8.73, 13.21], [2.73, 12.35, 13.38], [2.73, 9.22, 13.38], [2.4, 3.59, 13.48], [0.65, 3.59, 13.82], [1.35, 7.04, 14.42], [1.35, 0.15, 14.42], [3.95, 0.15, 14.44], [3.95, 7.04, 14.44], [3.25, 3.59, 15.05], [5.01, 3.59, 15.38], [0.13, 9.22, 15.48], [0.13, 12.35, 15.48], [2.62, 8.73, 15.65], [2.62, 12.83, 15.65], [0.05, 7.19, 15.78], [0.05, 14.38, 15.78], [2.62, 5.64, 15.91], [2.62, 1.54, 15.91], [0.13, 5.16, 16.07], [0.13, 2.03, 16.07], [5.01, 10.78, 16.18], [3.25, 10.78, 16.51], [3.95, 14.23, 17.11], [3.95, 7.33, 17.11], [1.35, 7.33, 17.14], [1.35, 14.23, 17.14], [0.65, 10.78, 17.74], [2.4, 10.78, 18.07], [2.73, 2.03, 18.18], [2.73, 5.16, 18.18], [0.02, 1.54, 18.35], [0.02, 5.64, 18.35], [2.66, 14.38, 18.47], [2.66, 7.19, 18.47], [0.02, 12.83, 18.6], [0.02, 8.73, 18.6], [2.73, 12.35, 18.77], [2.73, 9.22, 18.77], [2.4, 3.59, 18.88], [0.65, 3.59, 19.21], [1.31, 7.06, 19.73], [1.3, 0.16, 19.72], [3.94, 0.13, 19.89], [3.92, 7.05, 19.93], [3.3, 3.58, 20.38], [5.03, 3.64, 20.81], [0.11, 9.13, 20.96], [0.08, 12.17, 20.81], [2.63, 8.77, 20.98], [2.67, 12.71, 20.99], [0.09, 7.17, 21.33], [0.06, 0.12, 21.22], [2.5, 5.56, 21.01], [2.59, 1.56, 21.16], [0.17, 5.23, 21.42], [0.16, 2.08, 21.49], [5.01, 10.7, 21.71], [3.23, 10.66, 21.99], [4.19, 0.04, 22.73], [4.32, 7.36, 23.04], [1.62, 7.35, 22.38], [1.47, 14.14, 22.24], [0.63, 10.78, 23.3], [2.4, 10.99, 23.51], [4.15, 3.28, 24.99], [2.91, 4.98, 23.16], [0.2, 1.69, 24.06], [0.08, 5.19, 24.76], [2.58, 14.35, 23.54], [2.77, 6.71, 23.52], [5.16, 12.73, 24.51], [0.49, 8.66, 24.6], [2.9, 12.58, 23.89], [2.71, 9.93, 24.82], [2.75, 3.49, 24.0], [2.46, 1.94, 23.33], [1.97, 6.77, 25.07], [1.54, 0.08, 25.01], [1.86, 6.88, 44.21], [3.17, 5.08, 44.5], [0.74, 5.08, 44.57], [4.53, 5.08, 43.0], [0.43, 6.88, 42.77], [3.11, 3.28, 42.65], [2.53, 3.28, 40.66], [4.09, 5.08, 40.9], [1.53, 5.08, 40.72], [5.1, 5.08, 39.04], [1.19, 3.28, 39.04], [3.81, 6.88, 39.04], [2.5, 3.28, 37.28], [3.79, 5.08, 37.28], [1.2, 5.08, 37.28], [5.1, 5.08, 35.52], [1.19, 3.28, 35.52], [3.81, 3.28, 35.52], [2.5, 3.28, 33.76], [3.79, 5.08, 33.76], [1.2, 5.08, 33.76], [5.1, 5.08, 32.0], [1.19, 3.28, 32.0], [3.81, 3.28, 32.0], [2.48, 3.28, 30.27], [3.86, 4.93, 30.16], [1.2, 5.11, 30.34], [5.18, 5.06, 28.5], [1.84, 3.89, 28.33], [4.42, 3.14, 28.21], [2.9, 3.0, 26.76], [4.11, 5.33, 26.73], [1.6, 3.67, 25.31], [1.86, 10.47, 44.21], [3.17, 8.68, 44.5], [0.74, 8.68, 44.57], [4.53, 8.68, 43.0], [0.43, 10.47, 42.77], [3.11, 6.88, 42.65], [2.53, 6.88, 40.66], [4.09, 8.68, 40.9], [1.53, 8.68, 40.72], [5.1, 8.68, 39.04], [1.19, 6.88, 39.04], [3.81, 10.47, 39.04], [2.5, 6.88, 37.28], [3.79, 8.68, 37.28], [1.2, 8.68, 37.28], [5.1, 8.68, 35.52], [1.19, 6.88, 35.52], [3.81, 6.88, 35.52], [2.5, 6.88, 33.76], [3.79, 8.68, 33.76], [1.2, 8.68, 33.76], [5.1, 8.68, 32.0], [1.19, 6.88, 32.0], [3.81, 6.88, 32.0], [2.52, 6.74, 30.26], [4.41, 8.95, 30.18], [1.76, 8.58, 30.0], [0.2, 8.66, 28.38], [1.34, 6.65, 28.26], [3.99, 6.96, 28.74], [2.91, 7.06, 26.88], [4.44, 8.26, 26.5], [1.71, 8.76, 26.9], [1.86, 14.07, 44.21], [3.17, 12.27, 44.5], [0.74, 12.27, 44.57], [4.53, 12.27, 43.0], [0.43, 14.07, 42.77], [3.11, 10.47, 42.65], [2.53, 10.47, 40.66], [4.09, 12.27, 40.9], [1.53, 12.27, 40.72], [5.1, 12.27, 39.04], [1.19, 10.47, 39.04], [3.81, 14.07, 39.04], [2.5, 10.47, 37.28], [3.79, 12.27, 37.28], [1.2, 12.27, 37.28], [5.1, 12.27, 35.52], [1.19, 10.47, 35.52], [3.81, 10.47, 35.52], [2.5, 10.47, 33.76], [3.79, 12.27, 33.76], [1.2, 12.27, 33.76], [5.1, 12.27, 32.0], [1.19, 10.47, 32.0], [3.81, 10.47, 32.0], [2.78, 10.46, 30.2], [4.5, 11.97, 30.12], [1.98, 12.28, 30.45], [5.06, 12.15, 28.19], [1.21, 10.61, 28.5], [3.85, 10.35, 28.2], [2.5, 10.63, 26.71], [3.79, 12.38, 26.55], [1.19, 12.17, 26.46], [1.86, 3.28, 44.21], [3.17, 1.49, 44.5], [0.74, 1.49, 44.57], [4.53, 1.49, 43.0], [0.43, 3.28, 42.77], [3.11, 14.07, 42.65], [2.53, 14.07, 40.66], [4.09, 1.49, 40.9], [1.53, 1.49, 40.72], [5.1, 1.49, 39.04], [1.19, 14.07, 39.04], [3.81, 3.28, 39.04], [2.5, 14.07, 37.28], [3.79, 1.49, 37.28], [1.2, 1.49, 37.28], [5.1, 1.49, 35.52], [1.19, 14.07, 35.52], [3.81, 14.07, 35.52], [2.5, 14.07, 33.76], [3.79, 1.49, 33.76], [1.2, 1.49, 33.76], [5.1, 1.49, 32.0], [1.19, 14.07, 32.0], [3.81, 14.07, 32.0], [2.46, 14.17, 30.28], [3.78, 1.56, 30.19], [1.17, 1.53, 30.13], [5.05, 1.19, 28.4], [1.09, 13.81, 28.49], [3.71, 13.94, 28.6], [2.39, 14.03, 26.81], [3.96, 1.07, 26.55], [1.55, 1.54, 27.28]], "relaxed_positions_A": [[1.18, 7.24, 6.63], [1.18, 14.33, 6.64], [0.65, 10.78, 6.98], [2.28, 10.78, 7.41], [2.86, 2.01, 7.38], [2.86, 5.18, 7.37], [5.21, 1.57, 7.51], [5.21, 5.62, 7.5], [2.47, 0.21, 7.8], [2.47, 6.98, 7.8], [5.21, 12.74, 7.72], [5.21, 8.82, 7.72], [2.88, 12.31, 7.91], [2.88, 9.24, 7.9], [2.48, 3.6, 8.03], [0.7, 3.6, 8.38], [1.39, 6.95, 9.21], [1.39, 0.23, 9.21], [3.99, 0.14, 8.9], [3.99, 7.04, 8.9], [3.28, 3.6, 9.63], [5.03, 3.6, 9.96], [0.16, 9.21, 10.07], [0.16, 12.36, 10.07], [2.64, 8.73, 10.22], [2.64, 12.84, 10.22], [0.06, 7.2, 10.39], [0.06, 14.37, 10.4], [2.65, 5.6, 10.56], [2.65, 1.59, 10.56], [0.1, 5.14, 10.71], [0.1, 2.05, 10.71], [5.03, 10.78, 10.77], [3.26, 10.78, 11.11], [3.93, 14.23, 11.68], [3.93, 7.34, 11.68], [1.33, 7.34, 11.8], [1.33, 14.23, 11.8], [0.65, 10.78, 12.35], [2.4, 10.78, 12.68], [2.73, 2.03, 12.79], [2.73, 5.16, 12.79], [0.02, 1.54, 12.96], [0.02, 5.64, 12.96], [2.66, 14.38, 13.08], [2.66, 7.19, 13.08], [0.02, 12.83, 13.21], [0.02, 8.73, 13.21], [2.73, 12.35, 13.38], [2.73, 9.22, 13.38], [2.4, 3.59, 13.48], [0.65, 3.59, 13.82], [1.35, 7.04, 14.42], [1.35, 0.15, 14.42], [3.95, 0.15, 14.44], [3.95, 7.04, 14.44], [3.25, 3.59, 15.05], [5.01, 3.59, 15.38], [0.13, 9.22, 15.48], [0.13, 12.35, 15.48], [2.62, 8.73, 15.65], [2.62, 12.83, 15.65], [0.05, 7.19, 15.78], [0.05, 14.38, 15.78], [2.62, 5.64, 15.91], [2.62, 1.54, 15.91], [0.13, 5.16, 16.07], [0.13, 2.03, 16.07], [5.01, 10.78, 16.18], [3.25, 10.78, 16.51], [3.95, 14.23, 17.11], [3.95, 7.33, 17.11], [1.35, 7.33, 17.14], [1.35, 14.23, 17.14], [0.65, 10.78, 17.74], [2.4, 10.78, 18.07], [2.73, 2.03, 18.18], [2.73, 5.16, 18.18], [0.02, 1.54, 18.35], [0.02, 5.64, 18.35], [2.66, 14.38, 18.47], [2.66, 7.19, 18.47], [0.02, 12.83, 18.6], [0.02, 8.73, 18.6], [2.73, 12.35, 18.77], [2.73, 9.22, 18.77], [2.4, 3.59, 18.88], [0.65, 3.59, 19.21], [1.31, 7.06, 19.75], [1.3, 0.16, 19.73], [3.93, 0.13, 19.9], [3.92, 7.05, 19.95], [3.3, 3.58, 20.39], [5.03, 3.63, 20.81], [0.1, 9.15, 20.97], [0.06, 12.21, 20.84], [2.64, 8.78, 20.97], [2.67, 12.72, 20.99], [0.1, 7.17, 21.33], [0.06, 0.09, 21.22], [2.5, 5.56, 21.01], [2.58, 1.56, 21.15], [0.18, 5.22, 21.45], [0.16, 2.08, 21.5], [5.0, 10.72, 21.72], [3.22, 10.68, 22.0], [4.2, 0.02, 22.75], [4.34, 7.35, 23.06], [1.63, 7.37, 22.39], [1.47, 14.14, 22.25], [0.63, 10.79, 23.3], [2.4, 11.0, 23.52], [4.17, 3.29, 24.98], [2.89, 5.0, 23.17], [0.2, 1.7, 24.0], [0.1, 5.2, 24.71], [2.59, 14.36, 23.55], [2.77, 6.72, 23.52], [5.18, 12.76, 24.48], [0.48, 8.67, 24.57], [2.89, 12.59, 23.93], [2.73, 9.93, 24.83], [2.77, 3.5, 24.0], [2.48, 1.94, 23.33], [1.98, 6.78, 25.08], [1.55, 0.11, 25.02], [1.85, 6.89, 44.2], [3.17, 5.09, 44.49], [0.73, 5.09, 44.56], [4.52, 5.09, 43.0], [0.42, 6.89, 42.77], [3.11, 3.29, 42.65], [2.53, 3.29, 40.66], [4.09, 5.09, 40.9], [1.53, 5.09, 40.72], [5.1, 5.09, 39.03], [1.18, 3.29, 39.03], [3.8, 6.89, 39.03], [2.49, 3.29, 37.28], [3.79, 5.09, 37.28], [1.19, 5.09, 37.28], [5.1, 5.09, 35.52], [1.18, 3.29, 35.52], [3.8, 3.29, 35.52], [2.49, 3.29, 33.76], [3.79, 5.09, 33.76], [1.19, 5.09, 33.76], [5.1, 5.09, 32.0], [1.18, 3.29, 32.0], [3.8, 3.29, 32.0], [2.48, 3.29, 30.25], [3.85, 4.94, 30.16], [1.19, 5.11, 30.34], [5.18, 5.07, 28.5], [1.85, 3.92, 28.32], [4.43, 3.15, 28.22], [2.93, 3.02, 26.75], [4.11, 5.33, 26.72], [1.61, 3.68, 25.31], [1.85, 10.48, 44.2], [3.17, 8.69, 44.49], [0.73, 8.68, 44.56], [4.52, 8.68, 43.0], [0.42, 10.48, 42.77], [3.11, 6.89, 42.65], [2.53, 6.89, 40.66], [4.09, 8.68, 40.9], [1.53, 8.68, 40.72], [5.1, 8.68, 39.03], [1.18, 6.89, 39.03], [3.8, 10.48, 39.03], [2.49, 6.89, 37.28], [3.79, 8.68, 37.28], [1.19, 8.68, 37.28], [5.1, 8.68, 35.52], [1.18, 6.89, 35.52], [3.8, 6.89, 35.52], [2.49, 6.89, 33.76], [3.79, 8.68, 33.76], [1.19, 8.68, 33.76], [5.1, 8.68, 32.0], [1.18, 6.89, 32.0], [3.8, 6.89, 32.0], [2.51, 6.74, 30.24], [4.43, 8.97, 30.18], [1.78, 8.59, 30.0], [0.21, 8.67, 28.37], [1.36, 6.66, 28.27], [4.0, 6.98, 28.74], [2.92, 7.07, 26.88], [4.46, 8.27, 26.5], [1.74, 8.78, 26.92], [1.85, 14.07, 44.2], [3.17, 12.28, 44.49], [0.73, 12.28, 44.56], [4.52, 12.28, 43.0], [0.42, 14.07, 42.77], [3.11, 10.48, 42.65], [2.53, 10.48, 40.66], [4.09, 12.28, 40.9], [1.53, 12.28, 40.72], [5.1, 12.28, 39.03], [1.18, 10.48, 39.03], [3.8, 14.08, 39.03], [2.49, 10.48, 37.28], [3.79, 12.28, 37.28], [1.19, 12.28, 37.28], [5.1, 12.28, 35.52], [1.18, 10.48, 35.52], [3.8, 10.48, 35.52], [2.49, 10.48, 33.76], [3.79, 12.28, 33.76], [1.19, 12.28, 33.76], [5.1, 12.28, 32.0], [1.18, 10.48, 32.0], [3.8, 10.48, 32.0], [2.78, 10.47, 30.18], [4.5, 11.98, 30.12], [1.98, 12.29, 30.46], [5.07, 12.16, 28.19], [1.23, 10.63, 28.51], [3.87, 10.35, 28.19], [2.52, 10.65, 26.7], [3.79, 12.4, 26.56], [1.19, 12.18, 26.45], [1.85, 3.29, 44.2], [3.17, 1.5, 44.49], [0.73, 1.5, 44.56], [4.52, 1.49, 43.0], [0.42, 3.29, 42.77], [3.11, 14.07, 42.65], [2.53, 14.08, 40.66], [4.09, 1.5, 40.9], [1.53, 1.5, 40.72], [5.1, 1.5, 39.03], [1.18, 14.07, 39.03], [3.8, 3.29, 39.03], [2.49, 14.08, 37.28], [3.79, 1.49, 37.28], [1.19, 1.49, 37.28], [5.1, 1.5, 35.52], [1.18, 14.07, 35.52], [3.8, 14.08, 35.52], [2.49, 14.08, 33.76], [3.79, 1.49, 33.76], [1.19, 1.49, 33.76], [5.1, 1.5, 32.0], [1.18, 14.07, 32.0], [3.8, 14.08, 32.0], [2.46, 14.17, 30.27], [3.78, 1.57, 30.19], [1.16, 1.54, 30.14], [5.06, 1.21, 28.39], [1.1, 13.82, 28.48], [3.73, 13.95, 28.6], [2.39, 14.04, 26.81], [3.98, 1.09, 26.55], [1.59, 1.55, 27.31]], "largest_force_eV_per_A": 0.049}, "notes_on_the_results": {"warnings": ["Ca₂Al₂O₅'s bare levels, and so the dipole, are those of its partly filled plane, and may be far from a real surface's. So may the line-up, where the crystals hardly bond.", "The joined cell has rearranged, moving an atom of O in Ca₂Al₂O₅ by 2.8 Å and an atom of O in HfO₂ by 2.0 Å, and another search could end elsewhere.", "The crystals have begun to react or mix, and the values include that. These atoms have lost at least half of their shortest bonds to their own crystal, and are bonded to the other: 1 O of HfO₂ (from Hf to Al)."]}, "run_times": ["structure search with the learned potential PET-MAD and D3 (258 atoms): 842 s on 16 vCPUs (Intel Xeon).", "r²SCAN+rVV10 potentials and edges of a bulk crystal in our DFT code, 2 runs (3 to 18 atoms): 7 to 8 s each on 16 vCPUs (AMD EPYC, Intel Xeon).", "HSE06 band edges of a bulk crystal in our DFT code, 2 runs (3 to 18 atoms): 8 to 14 s each on 16 vCPUs (AMD EPYC, Intel Xeon).", "r²SCAN+rVV10 relaxation of a slab in our DFT code, 3 runs (126 to 258 atoms): 117 to 1,654 s each on 16 vCPUs (AMD EPYC).", "r²SCAN+rVV10 single point of a slab in our DFT code, 3 runs (126 to 258 atoms): 75 to 407 s each on 16 vCPUs (AMD EPYC)."]}